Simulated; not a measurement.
{"property": "the segregation of a surface solute to a step, and its effect on the step's energy", "crystal": "fcc Rh", "terrace": "(111)", "step": "the B step (close-packed, with a triangular microfacet)", "guest": "W", "series": ["Solutes at the B step (close-packed, with a triangular microfacet) on Rh(111), by the guest", "W as a solute at steps, by the surface and its step"], "method": "Plane-wave PAW DFT in VASP 6.6.1, in PBEsol, RPBE and LDA, with the datasets Rh and W_sv (made for PBE), a cutoff of 400 eV and 0.3 eV of first-order Methfessel–Paxton smearing, from which the energies are extrapolated to none. PBEsol relaxed the atoms, keeping their symmetry, until no force passed 0.020 eV/Å, with rough real-space projectors and 8 k-points in the whole zone. Each method's energy is a single point on that structure, stretched to the method's own bulk lattice, on 18 k-points in PBEsol and as dense a mesh in the others. The guest began with 6 μB (shared over all its dataset's valence electrons) in every run, with collinear spins, from a density without spin. The guest's moment is that within its PAW sphere. Rh is nearly magnetic, so the LDA takes the place of r²SCAN+rVV10, which in a test with Co in Rh gave the whole slab a spin-density wave. There is no spin–orbit, zero-point or thermal term. No reconstruction was tried, though some real faces and edges have one. The slab is a (332) vicinal face of 81 atoms, about 5 layers thick with its lowest 39 atoms held, whose terraces are 12.3 Å wide. It has one guest in each 8.0 Å along the steps. All sites share that cell and k-mesh, and the single points have a dipole correction.", "definitions": "The guest took the place of one Rh atom in the top layer: in the terrace's middle, in the step's edge, or in its foot, which is the lower terrace's first bare row. It was also added against the step, where the next row would begin, and in each sort of hollow in the terrace's middle. Those slabs have one more Rh atom, which is counted at the bulk metal's energy, as if it came from a kink. Deeper sites, kinks and pairs of guests weren't tried, and any of them may lie lower. The binding is the lowest energy in the terrace's middle less the lowest at the step, so a positive one means that the guest gathers at steps. The ratio of occupancies is the Boltzmann factor of that alone, for dilute guests in equilibrium. The change in the step's energy is for moving one guest from the terraces to each 8.0 Å of step. Distances are PBEsol's, with the edge and the terrace's plane taken at the unrelaxed sites, and neighbours' coordinates are along the step, across it towards the lower terrace, and up from the terrace. A change in the work function is from the clean slab's, is converged only to about 0.04 eV, and is left out where a run's density hadn't settled enough for that.", "known_errors": "This method missed our check against 30 observations of whether a guest gathers at steps, which asked it to beat always guessing steps. The sign of r²SCAN+rVV10's binding was right in 27 of the 29 that it was run on, and PBEsol's and RPBE's in 28 of 30, exactly as many as by that guess. Every wrong sign was that of a binding within about 0.06 eV of zero, and r²SCAN+rVV10's for Fe in Pt compared unlike magnetic states. The test is weak: only two of the observed guests stay on terraces, several were seen as rows and not as single atoms, and it doesn't test the binding's size. Those counts are for our usual k-mesh. On a denser one, r²SCAN+rVV10's binding of S on Cu(100) goes from just under zero to 0.02 eV, which makes that sign wrong too. The cell's size is the largest numerical error that we found. In PBEsol tests of guests on Cu, Mo and Ru, terraces about 1.5 times as wide moved the binding by 0.01 to 0.12 eV, which is 5 to 40% of those over 0.1 eV. From five to seven layers, that of Cu in Mo ranged from 0.30 to 0.35 eV. From five to eight, that of In in Cu fell from 0.13 to 0.09 eV, though on a denser k-mesh only from 0.11 to 0.10. Denser meshes moved four guests' bindings by at most 0.02 eV (17%), but that of S on a thinner slab of Cu(100) from 0.03 to 0.06 eV. For 40 guests on Cu and Ag that we chose for their sensitivity to the mesh, one 1.4 times as dense each way as our usual one moved the bindings by a median of 0.03 eV and by at most 0.05 eV, and those over 0.1 eV by 4 to 30%. On Al, a mesh 1.7 times as dense each way as our usual one moved them by up to 0.05 eV, which took that of Ag from 0.25 to 0.20 eV (20%). Relaxing in each method moved those of In and O on Cu, which have no spin, by under 0.01 eV (5%). In r²SCAN+rVV10 it lowered that of Mo in Cu, whose moment differs between methods, by 0.03 eV (19%). Randomly moved starts found no lower site in four cases.", "binding_to_the_step_eV": {"PBEsol": 0.56, "RPBE": 0.6, "LDA": 0.54}, "agreement": "The methods agree on its sign, and their range is 12% of their mean.", "energies_relative_to_that_in_the_terrace_eV": {"in the edge": {"PBEsol": 0.22, "RPBE": 0.25, "LDA": 0.18}, "in the foot": {"PBEsol": -0.56, "RPBE": -0.6, "LDA": -0.54}, "added against the step": {"PBEsol": 1.22, "RPBE": 1.18, "LDA": 1.17}, "added on the terrace": {"PBEsol": 2.43, "RPBE": 2.19, "LDA": 2.42}}, "lowest_at_the_step": {"PBEsol": "in the foot", "RPBE": "in the foot", "LDA": "in the foot"}, "check_of_the_k_mesh": "On the relaxations' mesh, which is about 1.5 times as coarse each way, PBEsol's binding changes by +0 meV (0%), and its energies relative to the terrace by up to 28 meV. The values' own mesh usually errs by much less.", "log10_of_the_ratio_of_the_best_step_site's_occupancy_to_the_best_terrace_site's": {"25 °C": {"PBEsol": 9.5, "RPBE": 10.2, "LDA": 9.1}, "200 °C": {"PBEsol": 6.0, "RPBE": 6.4, "LDA": 5.7}, "400 °C": {"PBEsol": 4.2, "RPBE": 4.5, "LDA": 4.0}}, "change_in_the_step's_energy_at_this_coverage_meV_per_ang": {"PBEsol": -71, "RPBE": -74, "LDA": -67}, "clean_step_energy_from_thicker_slabs_meV_per_ang": {"PBEsol": 195, "RPBE": 148, "LDA": 209}, "sites": [{"site": 1, "place": "in the terrace", "nearest_atoms": "3 Rh beneath the surface at 2.56 to 2.57 Å and 6 Rh of the terrace at 2.64 to 2.67 Å", "above_the_terrace's_plane_ang": -0.1, "energy_relative_to_that_in_the_terrace_eV": {"PBEsol": 0.0, "RPBE": 0.0, "LDA": 0.0}, "change_in_the_work_function_eV": {"PBEsol": -0.01}, "moment_muB": {"PBEsol": 0.0, "RPBE": 0.0, "LDA": 0.0}, "neighbours_from_the_guest_ang": ["Rh 1.33 0.77 -2.05", "Rh -1.33 0.77 -2.05", "Rh 0.00 -1.54 -2.06", "Rh 2.63 -0.01 0.08", "Rh -2.63 -0.01 0.08", "Rh 1.33 -2.29 0.09", "Rh -1.33 -2.29 0.09", "Rh 1.32 2.32 0.06", "Rh -1.32 2.32 0.06"]}, {"site": 2, "place": "in the edge", "nearest_atoms": "1 Rh beneath the surface at 2.45 Å, 2 Rh of the foot at 2.54 Å, 2 Rh of the terrace at 2.55 Å and 2 Rh of the edge at 2.62 Å", "beyond_the_edge_ang": -0.16, "above_the_edge_ang": -0.17, "energy_relative_to_that_in_the_terrace_eV": {"PBEsol": 0.22, "RPBE": 0.25, "LDA": 0.18}, "change_in_the_work_function_eV": {"PBEsol": -0.08}, "moment_muB": {"PBEsol": 0.0, "RPBE": 0.0, "LDA": 0.0}, "neighbours_from_the_guest_ang": ["Rh 0.00 -1.39 -2.02", "Rh -1.32 0.98 -1.93", "Rh 1.32 0.98 -1.93", "Rh -1.33 -2.17 0.13", "Rh 1.33 -2.17 0.13", "Rh 2.62 0.08 0.12", "Rh -2.62 0.08 0.12"]}, {"site": 3, "place": "in the foot", "nearest_atoms": "2 Rh of the edge at 2.57 Å, 2 Rh of the terrace at 2.63 Å, 2 Rh of the foot at 2.65 Å and 5 Rh beneath the surface at 2.69 to 2.72 Å", "beyond_the_edge_ang": 0.79, "above_the_edge_ang": -2.1, "energy_relative_to_that_in_the_terrace_eV": {"PBEsol": -0.56, "RPBE": -0.6, "LDA": -0.54}, "change_in_the_work_function_eV": {"PBEsol": -0.04}, "moment_muB": {"PBEsol": 0.0, "RPBE": 0.0, "LDA": 0.0}, "neighbours_from_the_guest_ang": ["Rh 1.31 -0.87 2.03", "Rh -1.31 -0.87 2.03", "Rh 1.31 2.28 -0.10", "Rh -1.31 2.28 -0.10", "Rh 2.65 0.01 -0.04", "Rh -2.65 0.01 -0.04", "Rh 1.33 -2.33 -0.09", "Rh -1.33 -2.33 -0.09", "Rh 1.33 0.72 -2.24", "Rh -1.33 0.72 -2.24", "Rh 0.00 -1.56 -2.23"]}, {"site": 4, "place": "added against the step", "nearest_atoms": "1 Rh of the foot at 2.43 Å, 2 Rh of the terrace at 2.45 Å and 2 Rh of the edge at 2.49 Å", "beyond_the_edge_ang": 2.13, "above_the_edge_ang": -0.24, "energy_relative_to_that_in_the_terrace_eV": {"PBEsol": 1.22, "RPBE": 1.18, "LDA": 1.17}, "change_in_the_work_function_eV": {"PBEsol": -0.2}, "moment_muB": {"PBEsol": 0.0, "RPBE": 0.0, "LDA": 0.0}, "neighbours_from_the_guest_ang": ["Rh 0.00 -1.38 -1.99", "Rh -1.36 0.96 -1.80", "Rh 1.36 0.96 -1.80", "Rh -1.35 -2.08 0.16", "Rh 1.35 -2.08 0.16"]}, {"site": 5, "place": "added on the terrace, in an hcp hollow", "nearest_atoms": "3 Rh of the terrace at 2.29 to 2.30 Å", "above_the_terrace's_plane_ang": 1.62, "energy_relative_to_that_in_the_terrace_eV": {"PBEsol": 2.43, "RPBE": 2.19, "LDA": 2.42}, "change_in_the_work_function_eV": {"PBEsol": -0.68}, "moment_muB": {"PBEsol": 0.0, "RPBE": 0.0, "LDA": 0.0}, "neighbours_from_the_guest_ang": ["Rh -1.43 -0.84 -1.58", "Rh 1.43 -0.84 -1.58", "Rh 0.00 1.66 -1.59"]}, {"site": 6, "place": "added on the terrace, in an fcc hollow", "nearest_atoms": "3 Rh of the terrace at 2.29 Å", "above_the_terrace's_plane_ang": 1.65, "energy_above_this_place's_lowest_in_the_relaxations_eV": {"PBEsol": 0.16}, "moment_muB": {"PBEsol": 0.0}}], "clean_slab_in_PBEsol": {"work_function_eV": 5.08, "atom_of_the_terrace": {"neighbours_within_3.2_ang": 9, "filled_d_states'_centre_relative_to_the_Fermi_level_eV": -2.54}, "atom_of_the_foot": {"neighbours_within_3.2_ang": 11, "filled_d_states'_centre_relative_to_the_Fermi_level_eV": -2.91}, "atom_of_the_edge": {"neighbours_within_3.2_ang": 7, "filled_d_states'_centre_relative_to_the_Fermi_level_eV": -2.35}}, "bulk_lattices_ang": {"PBEsol": {"a": 3.774}, "RPBE": {"a": 3.848}, "LDA": {"a": 3.754}}, "doubts": ["Some of these results are doubtful; see the notes after them."], "notes_on_the_results": {"doubts": ["The single points leave forces of up to 0.46 eV/Å in RPBE, so relaxing further in that method would change the energy more than usual."]}, "run_times": ["PBEsol fit of a bulk lattice, in VASP (1 atoms): 28 s on 16 vCPUs (Intel Xeon).", "RPBE fit of a bulk lattice, in VASP (1 atoms): 28 s on 16 vCPUs (AMD EPYC).", "LDA fit of a bulk lattice, in VASP (1 atoms): 46 s on 16 vCPUs (AMD EPYC).", "PBEsol relaxation of a slab, in VASP (27 atoms): 753 s on 16 vCPUs (AMD EPYC).", "PBEsol relaxation of a slab, in VASP, 6 runs (81 to 82 atoms): 2,144 to 7,728 s each on 32 vCPUs (AMD EPYC, Intel Xeon).", "PBEsol single point of a slab, in VASP, 7 runs (81 to 82 atoms): 611 to 2,496 s each on 32 vCPUs (AMD EPYC, Intel Xeon).", "RPBE single point of a slab, in VASP, 5 runs (81 to 82 atoms): 1,900 to 2,662 s each on 32 vCPUs (AMD EPYC, Intel Xeon).", "LDA single point of a slab, in VASP, 5 runs (81 to 82 atoms): 1,748 to 2,321 s each on 32 vCPUs (AMD EPYC, Intel Xeon)."]}